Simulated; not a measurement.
{"series": "Adsorption of compounds of Zr on amorphous Al₂O₃ with 7.2 OH per nm²", "what_changes": "the ligands", "about": "These values are gathered from the members' own records, and the series may have further members that aren't given here. A pair of members is compared in the methods that have both. The methods disagree on it if two put it in opposite orders, each by more than any stated margin, and it's otherwise too close to tell if one is within that margin. Signs are counted likewise. A percentage is null where the mean size is within the margin. Agreement between methods doesn't show that they're right.", "quantities": [{"quantity": "adsorption energy, in eV", "methods_and_checks": ["Plane-wave PAW DFT, with one adsorbate in a periodic slab's cell. A learned potential proposed the poses, r²SCAN+rVV10 relaxed the best, and the other functionals took its lowest structure, which they relaxed again on metals and left as it was elsewhere, so another form may be lower in them. Each value is for the lowest structure found in which the adsorbate stays whole, counted from the clean slab and the free adsorbate, and is negative for binding. A member that reacted in every start, or in effect in its lowest structure, is missing. Reactions weren't searched for and no barrier was calculated, so a member with no remark on a lower product may be only metastable too. Members can also differ in their cell, as each one's coverage shows, and unlike surfaces in their slab's thickness and in how fully they're ended."], "members": [{"member": "ZrCl4", "note": "0.9 per nm²; Zr bonded to the surface's O at 2.23 Å, hydrogen-bonded, with 1 O–H bond of the slab opened; counted from a metastable form of the clean slab; its class is unchecked against measurements", "r²SCAN+rVV10": -2.61, "rev-vdW-DF2": -2.18, "RPBE-D3": -1.92, "HSE06-D3": -2.76, "ωB97M-V": -2.81}, {"member": "Zr(NMe2)4", "note": "0.5 per nm²; N bonded to the surface's Al at 1.95 Å, hydrogen-bonded; counted from a metastable form of the clean slab; the search also met a lower product of a reaction, at -2.78 eV in r²SCAN+rVV10; its class is unchecked against measurements", "r²SCAN+rVV10": -2.12, "rev-vdW-DF2": -1.79, "RPBE-D3": -1.99, "HSE06-D3": -2.09, "ωB97M-V": -2.24}, {"member": "ZrCp(NMe2)3", "note": "0.5 per nm²; N bonded to the surface's Al at 1.98 Å, hydrogen-bonded, with 1 Al–O bond of the slab opened; counted from a metastable form of the clean slab; the search also met a lower product of a reaction, at -2.46 eV in r²SCAN+rVV10; its class is unchecked against measurements", "r²SCAN+rVV10": -1.61, "rev-vdW-DF2": -1.34, "RPBE-D3": -1.59, "HSE06-D3": -1.61, "ωB97M-V": -1.77}, {"member": "Zr(NEtMe)4", "note": "0.5 per nm²; N bonded to the surface's Al at 1.96 Å, hydrogen-bonded, with 1 Al–O bond of the slab opened; counted from a metastable form of the clean slab; the search also met a lower product of a reaction, at -2.59 eV in r²SCAN+rVV10; its class is unchecked against measurements", "r²SCAN+rVV10": -1.91, "rev-vdW-DF2": -1.57, "RPBE-D3": -1.74, "HSE06-D3": -1.88, "ωB97M-V": -2.05}], "agreement": {"margin": 0.05, "all methods": {"on_each_member's_sign": {"agree": 4, "disagree": 0}, "on_each_pair's_order": {"agree": 5, "disagree": 1}}, "rev-vdW-DF2 against r²SCAN+rVV10": {"on_each_member's_sign": {"agree": 4, "disagree": 0}, "on_each_pair's_order": {"agree": 6, "disagree": 0}, "mean_difference": 0.342, "mean_absolute_difference_as_percent_of_the_mean_size": 16.6, "mean_absolute_difference_in_changes_between_members_as_percent_of_their_mean_size": 15.3}, "RPBE-D3 against r²SCAN+rVV10": {"on_each_member's_sign": {"agree": 4, "disagree": 0}, "on_each_pair's_order": {"agree": 5, "disagree": 1}, "mean_difference": 0.253, "mean_absolute_difference_as_percent_of_the_mean_size": 12.2, "mean_absolute_difference_in_changes_between_members_as_percent_of_their_mean_size": 63.9}, "HSE06-D3 against r²SCAN+rVV10": {"on_each_member's_sign": {"agree": 4, "disagree": 0}, "on_each_pair's_order": {"agree": 6, "disagree": 0}, "mean_difference": -0.0225, "mean_absolute_difference_as_percent_of_the_mean_size": 2.5, "mean_absolute_difference_in_changes_between_members_as_percent_of_their_mean_size": 17.8}, "ωB97M-V against r²SCAN+rVV10": {"on_each_member's_sign": {"agree": 4, "disagree": 0}, "on_each_pair's_order": {"agree": 6, "disagree": 0}, "mean_difference": -0.155, "mean_absolute_difference_as_percent_of_the_mean_size": 7.5, "mean_absolute_difference_in_changes_between_members_as_percent_of_their_mean_size": 8.1}}}]}